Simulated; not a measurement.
{"series": "Adsorption of compounds of Al on aminated monoclinic HfO₂(001), with 3.8 bridging NH₂ and 3.8 bridging OH per nm²", "what_changes": "the ligands", "about": "These values are gathered from the members' own records, and the series may have further members that aren't given here. A pair of members is compared in the methods that have both. The methods disagree on it if two put it in opposite orders, each by more than any stated margin, and it's otherwise too close to tell if one is within that margin. Signs are counted likewise. A percentage is null where the mean size is within the margin. Agreement between methods doesn't show that they're right.", "quantities": [{"quantity": "adsorption energy, in eV", "methods_and_checks": ["Plane-wave PAW DFT, with one adsorbate in a periodic slab's cell. A learned potential proposed the poses, r²SCAN+rVV10 relaxed the best, and the other functionals took its lowest structure, which they relaxed again on metals and left as it was elsewhere, so another form may be lower in them. Each value is for the lowest structure found in which the adsorbate stays whole, counted from the clean slab and the free adsorbate, and is negative for binding. A member that reacted in every start, or in effect in its lowest structure, is missing. Reactions weren't searched for and no barrier was calculated, so a member with no remark on a lower product may be only metastable too. Members can also differ in their cell, as each one's coverage shows, and unlike surfaces in their slab's thickness and in how fully they're ended."], "members": [{"member": "AlCl3", "note": "0.9 per nm²; Al bonded to the surface's O at 1.79 Å, hydrogen-bonded; counted from a metastable form of the clean slab; counted from the monomer, though its vapour can be largely dimers; its class is unchecked against measurements", "r²SCAN+rVV10": -2.59, "rev-vdW-DF2": -2.23, "RPBE-D3": -2.18, "HSE06-D3": -2.8, "ωB97M-V": -2.66}, {"member": "AlMe2Cl", "note": "0.9 per nm²; Al bonded to the surface's O at 1.84 Å, hydrogen-bonded; counted from a metastable form of the clean slab; counted from the monomer, though its vapour can be largely dimers; its class is unchecked against measurements", "r²SCAN+rVV10": -2.1, "rev-vdW-DF2": -1.75, "RPBE-D3": -1.69, "HSE06-D3": -2.25, "ωB97M-V": -2.17}, {"member": "AlMe3", "note": "0.9 per nm²; Al bonded to the surface's O at 1.89 Å; counted from a metastable form of the clean slab; counted from the monomer, though its vapour can be largely dimers; its class is unchecked against measurements", "r²SCAN+rVV10": -1.62, "rev-vdW-DF2": -1.3, "RPBE-D3": -1.33, "HSE06-D3": -1.73, "ωB97M-V": -1.66}, {"member": "AlMe2(OiPr)", "note": "0.9 per nm²; O bonded to the surface's Hf at 2.28 Å; counted from a metastable form of the clean slab; counted from the monomer, though its vapour can be largely dimers; its class is unchecked against measurements", "r²SCAN+rVV10": -2.46, "rev-vdW-DF2": -2.03, "RPBE-D3": -1.99, "HSE06-D3": -2.59, "ωB97M-V": -2.57}, {"member": "AlEt3", "note": "0.9 per nm²; Al bonded to the surface's O at 1.92 Å; counted from a metastable form of the clean slab; counted from the monomer, though its vapour can be largely dimers; its class is unchecked against measurements", "r²SCAN+rVV10": -1.82, "rev-vdW-DF2": -1.44, "RPBE-D3": -1.55, "HSE06-D3": -1.96, "ωB97M-V": -1.9}], "agreement": {"margin": 0.05, "all methods": {"on_each_member's_sign": {"agree": 5, "disagree": 0}, "on_each_pair's_order": {"agree": 10, "disagree": 0}}, "rev-vdW-DF2 against r²SCAN+rVV10": {"on_each_member's_sign": {"agree": 5, "disagree": 0}, "on_each_pair's_order": {"agree": 10, "disagree": 0}, "mean_difference": 0.368, "mean_absolute_difference_as_percent_of_the_mean_size": 17.4, "mean_absolute_difference_in_changes_between_members_as_percent_of_their_mean_size": 9.7}, "RPBE-D3 against r²SCAN+rVV10": {"on_each_member's_sign": {"agree": 5, "disagree": 0}, "on_each_pair's_order": {"agree": 10, "disagree": 0}, "mean_difference": 0.37, "mean_absolute_difference_as_percent_of_the_mean_size": 17.5, "mean_absolute_difference_in_changes_between_members_as_percent_of_their_mean_size": 20.2}, "HSE06-D3 against r²SCAN+rVV10": {"on_each_member's_sign": {"agree": 5, "disagree": 0}, "on_each_pair's_order": {"agree": 10, "disagree": 0}, "mean_difference": -0.148, "mean_absolute_difference_as_percent_of_the_mean_size": 7.0, "mean_absolute_difference_in_changes_between_members_as_percent_of_their_mean_size": 8.5}, "ωB97M-V against r²SCAN+rVV10": {"on_each_member's_sign": {"agree": 5, "disagree": 0}, "on_each_pair's_order": {"agree": 10, "disagree": 0}, "mean_difference": -0.074, "mean_absolute_difference_as_percent_of_the_mean_size": 3.5, "mean_absolute_difference_in_changes_between_members_as_percent_of_their_mean_size": 5.8}}}]}